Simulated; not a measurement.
{"reaction": "SiH2I2 + Ga(CH3)3 → SiHI2CH3 + GaH(CH3)2", "what": "Exchange of ligands in the gas: H on Si changes places with CH3 on the Ga of Ga(CH3)3.", "about": "One reaction of two uncharged molecules in the gas. The first is a precursor for atomic layer or chemical vapour deposition, a fragment of one or the product of its earlier exchanges, and the other a co-reactant, etchant, by-product or radical that it may meet. Such reactions run where doses overlap, and are only analogues of those on a surface. The reaction was listed by rule, so the same pair may react faster in another way, and its molecules may never have been made. Each is taken as a monomer, though some, such as BH3 and many of Al's, dimerise. Formulas show which atoms are joined, and no multiple bonds.", "method": {"program": "PySCF 2.15.1, in Gaussian basis sets with density fitting. Elements beyond Kr have scalar-relativistic core potentials, and lighter ones no relativity.", "search": "The learned potential OrbMol-v2 searched each molecule's shapes, conformers and spins. It sought the path from random guesses with the bonds half made, and by drawing the free molecules together, and followed each saddle down on both sides. Isomers of one complex are taken to interconvert freely.", "structures": "The lowest few forms of each molecule and the lowest path's saddles were relaxed in ωB97X-D3(BJ), in def2-TZVP with def2-SVP on C and H. So were that path's intermediates, and the reactants' complex and the deepest one where the potential binds them by over 34 kJ/mol, in one whole spin. That functional also gave the harmonic vibrations (by finite differences), the dipoles, the Mayer bond orders and the Hirshfeld charges, whose free atoms are spherical, spin-restricted Hartree–Fock ones.", "energies": "Single points on those structures in def2-TZVPD, with no counterpoise correction. ωB97M-V is the main method, and each molecule has the spin that is lowest in it. Open shells are unrestricted, and so is a singlet saddle, pair's complex or molecule with a partly filled d shell, where ωB97X-D3(BJ) finds that lower. Those states were tested for stability only in that functional, from which the others start. The d⁰ molecules of Cr, Ru and Os were tested too, unless a doubt says otherwise, but are taken as open shells only where all four functionals prefer that by 8 kJ/mol or more, since exact exchange favours it. Other singlet molecules are restricted and untested. r²SCAN has no exact exchange, and usually puts barriers too low. Spin–orbit coupling is left out, but for the levels of free O, OH and halogen atoms, which are from separate first-order PBE0 runs in our DFT code.", "CCSD(T)": "On restricted Hartree–Fock orbitals with a frozen core, in def2-TZVPP, plus MP2's change on going to def2-QZVPP. It isn't extrapolated to a complete basis. Transition metals' outer s and p shells, and the d shells of Ga to Br and In to I, are correlated in these valence bases with no counterpoise correction, which overbinds their saddles and complexes (by up to 26 kJ/mol, or 39%, in a few tests in MP2).", "thermal_terms": "Ideal gases at 1 bar, of rigid rotors with unscaled harmonic vibrations, each in one conformer. The entropy of modes under about 100 cm⁻¹ is damped by Grimme's formula. All the methods share these terms.", "rates": "Transition-state theory from the free reactants over each saddle, with Eckart's tunnelling. That is in series with their meeting, as hard spheres 5 Å across, and with the products' parting, by detailed balance with such a meeting (or for a single product, with its falling apart at kT/h). They're forward rates, in the limit of high pressure, with any complex in a steady state. An error of 10 kJ/mol changes one eightfold at 300 °C. The shared entropies' error can be tenfold too, and isn't in the spread."}, "known_errors": ["Against measurements on small molecules, ωB97M-V missed three of our five marks. Its reaction enthalpies are off by 7 kJ/mol on average (8%) in 27 cases with no transition metal, which passed, and by 20 (24%) in 14 with one, which missed. Its 16 rates of abstraction are off threefold on average, which passed. Its 12 other rates are off twentyfold, and their changes between like cases by 106%, which missed. The worst are its only two of transition metals: Ti(NMe2)4 with NH3 is ten million times too slow, for no known reason, and Fe(CO)4 with H2, which changes spin, 20,000 times too fast. Its 20 activation energies are off by 7 kJ/mol (42%), which missed. In that order CCSD(T), which lacks that Ti case, is off by 6%, 16%, elevenfold, eightfold and 21%. Four more cases have no calculated rate. Nearly all the rates are of silanes and germanes, and none is of Mo, W, Ru, Rh or Ir, nor of an exchange between centres, a silylation, an addition to an oxo or a transfer of O.", "In 47 random cases with a rate, most of them small, a separate search from other random starts gave one over ten times higher in 1 (2%), by 300,000 times, and over ten times lower in 2.", "DFT refines only the potential's lowest saddle for a stage, unless that fails. "], "molecules": {"SiH2I2": {"spin": "singlet", "reacting_bonds": ["Si–H 1.48 Å, order 0.94"], "charges_e": ["Si +0.24"], "dipole_D": 0.84, "symmetry_number": 2}, "Ga(CH3)3": {"spin": "singlet", "reacting_bonds": ["Ga–C 1.97 Å, order 1.03"], "charges_e": ["Ga +0.52"], "dipole_D": 0.0, "symmetry_number": 6}, "SiHI2CH3": {"spin": "singlet", "reacting_bonds": ["Si–C 1.85 Å, order 1.16"], "charges_e": ["Si +0.27"], "dipole_D": 1.86, "symmetry_number": 1}, "GaH(CH3)2": {"spin": "singlet", "reacting_bonds": ["Ga–H 1.58 Å, order 0.94"], "charges_e": ["Ga +0.47"], "dipole_D": 0.68, "symmetry_number": 2}}, "reaction_enthalpy_at_298_K_kJ_mol": {"ωB97M-V": -25.4, "PW6B95-D3(BJ)": -23.4, "PBE0-D3(BJ)": -25.1, "r²SCAN-D4": -24.3, "CCSD(T)": -20.1, "range": "5.3 kJ/mol, 22% of their mean size", "signs": "agree"}, "of_which_zero_point_kJ_mol": 0.0, "reaction_entropy_at_298_K_J_mol_K": 2.5, "ωB97M-V_reaction_free_energy_at_1_bar_kJ_mol": {"100 °C": -26.7, "200 °C": -27.4, "300 °C": -28.3, "400 °C": -29.2}, "paths": [{"whole_spin": "singlet", "tries": 176, "path": "The lowest found. A lower one may exist.", "stages": [{"saddle_between": "the reactants' complex and the products' complex, by descents in DFT", "imaginary_mode_cm-1": "183i", "enthalpy_over_the_free_reactants_at_298_K_kJ_mol": {"ωB97M-V": 83.5, "PW6B95-D3(BJ)": 74.1, "PBE0-D3(BJ)": 66.7, "r²SCAN-D4": 68.4, "CCSD(T)": 78.2, "range": "16.8 kJ/mol, 23% of their mean size", "signs": "agree"}, "of_which_zero_point_kJ_mol": 10.5, "entropy_at_298_K_J_mol_K": -187.3, "parting": ["Si–H 1.57 Å, order 0.57", "Ga–C 2.14 Å, order 0.56"], "forming": ["Si–C 2.25 Å, order 0.59", "Ga–H 1.75 Å, order 0.32"], "other_bonds_between_the_two": ["Si–Ga 2.62 Å, order 0.27"], "charge_on_the_first_reactants_atoms_e": -0.13, "structure_Å": "I 0.00 0.00 0.00; Si 0.20 -2.02 -1.45; H -0.51 -1.39 -2.58; H 0.39 -2.76 -0.08; I 2.48 -2.34 -2.20; Ga -0.49 -4.26 -0.30; C -2.15 -3.98 0.69; H -2.50 -2.94 0.57; H -2.02 -4.17 1.76; H -2.94 -4.65 0.32; C 0.93 -5.61 -0.25; H 1.30 -5.75 0.78; H 0.54 -6.58 -0.61; H 1.77 -5.31 -0.89; C -0.90 -3.77 -2.34; H -0.22 -3.64 -3.19; H -1.11 -4.86 -2.35; H -1.85 -3.27 -2.54"}]}], "rates": {"°C": [100, 200, 300, 400], "log10_rate_constant_cm3_per_molecule_and_s": {"ωB97M-V": [-27.9, -25.3, -23.6, -22.3], "PW6B95-D3(BJ)": [-26.6, -24.2, -22.7, -21.6], "PBE0-D3(BJ)": [-25.6, -23.4, -22.0, -21.0], "r²SCAN-D4": [-25.8, -23.6, -22.2, -21.1], "CCSD(T)": [-27.2, -24.7, -23.1, -21.9], "range": [2.3, 1.9, 1.6, 1.3]}, "ωB97M-V_log10_chance_per_collision": [-18.3, -15.7, -14.0, -12.8], "ωB97M-V_limited_at_300_°C_by": "a saddle", "ωB97M-V_tunnelling_factor_at_the_highest_saddle": [1.0, 1.0, 1.0, 1.0]}, "run_times": ["search over shapes, conformers and spins, with the learned potential OrbMol-v2, 4 runs (5 to 13 atoms): 13 to 19 s each on 4 vCPUs (AMD EPYC, Intel Xeon).", "ωB97X-D3(BJ) relaxations and vibrations, and single points in four functionals, in PySCF, 3 runs (5 to 13 atoms): 118 to 341 s each on 4 vCPUs (AMD EPYC, Intel Xeon).", "ωB97X-D3(BJ) relaxations and vibrations, and single points in four functionals, in PySCF (8 atoms): 223 s on 8 vCPUs (AMD EPYC).", "search for a reaction's path, with the learned potential OrbMol-v2, 2 runs (18 atoms): 484 to 558 s each on 16 vCPUs (Intel Xeon).", "ωB97X-D3(BJ) saddle search and vibrations, and single points in four functionals, in PySCF (18 atoms): 6,156 s on 8 vCPUs (AMD EPYC).", "CCSD(T) in a triple-zeta basis, and MP2 in that and a quadruple-zeta one, in PySCF (18 atoms): 11,124 s on 32 vCPUs (AMD EPYC).", "CCSD(T) in a triple-zeta basis, and MP2 in that and a quadruple-zeta one, in PySCF, 4 runs (5 to 13 atoms): 109 to 567 s each on 8 vCPUs (AMD EPYC, Intel Xeon)."]}